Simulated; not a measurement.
{"formula": "Mg4Pd4Si3", "space_group": "C2/c", "property": "Bader charges", "method": {"name": "r²SCAN, with Bader's analysis of the density", "program": "our DFT code", "known_error": "In our tests on over 100 crystals, our DFT code's and VASP's mean charges of an element differed by 0.01 e in the median, and by about 0.3 e at most, in perchlorates, where our DFT code's match a calculation with all the electrons."}, "notes": ["Sites are numbered by element in the order of the structure's list, and are given only where an element's atoms differ by 0.05 e or more.", "A Bader charge is not an oxidation state: in a salt it's usually smaller, and in an alloy it also counts how the atoms share the space.", "Our own script averages the atoms' charges, and gives any maximum of the density on a bond between two like atoms of a non-metal or metalloid to those atoms.", "Electrons between the atoms, as in an electride, count as an atom's unless the density has a maximum there."], "structure": {"cell": {"a": 20.048, "b": 5.269, "c": 7.268, "beta": 108.23}, "sites": [["Mg", "8f", 0.0673, 0.1357, 0.1674], ["Mg", "8f", 0.17, 0.3722, 0.9054], ["Pd", "8f", 0.0614, 0.362, 0.5147], ["Pd", "8f", 0.2227, 0.1461, 0.3061], ["Si", "4e", 0, 0.652, 0.25], ["Si", "8f", 0.1661, 0.1333, 0.5514]], "relaxed_in": "r²SCAN", "starting_structure": "a guess, made by putting other elements into another crystal's structure, and relaxing or resizing it with learned potentials"}, "values": {"mean_charges_e": {"Mg": 1.62, "Pd": -1.51, "Si": -0.14}, "charges_of_unlike_sites_e": {"Pd1": -1.69, "Pd2": -1.34}, "mean_basin_volumes_Å3": {"Mg": 6.2, "Pd": 25.2, "Si": 18.9}}, "ground_state": {"method": "r²SCAN", "program": "our DFT code", "energy_above_hull_meV_per_atom": 0, "magnetic_order": "none"}, "run_times": {"this_property": ["Our DFT code, r²SCAN single point with Bader charges (22 atoms, 240 k-points): 30 s on 16 vCPUs (AMD EPYC)."]}}